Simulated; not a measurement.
{"series": "Adsorption of Ru(acac)3 on metals with adsorbed O", "what_changes": "the metal, with its usual cover of O", "about": "These values are gathered from the members' own records, and the series may have further members that aren't given here. A pair of members is compared in the methods that have both. The methods disagree on it if two put it in opposite orders, each by more than any stated margin, and it's otherwise too close to tell if one is within that margin. Signs are counted likewise. A percentage is null where the mean size is within the margin. Agreement between methods doesn't show that they're right.", "quantities": [{"quantity": "adsorption energy, in eV", "methods_and_checks": ["Plane-wave PAW DFT, with one adsorbate in a periodic slab's cell. A learned potential proposed the poses, r²SCAN+rVV10 relaxed the best, and the other functionals took its lowest structure, which they relaxed again on metals and left as it was elsewhere, so another form may be lower in them. Each value is for the lowest structure found in which the adsorbate stays whole, counted from the clean slab and the free adsorbate, and is negative for binding. A member that reacted in every start, or in effect in its lowest structure, is missing. Reactions weren't searched for and no barrier was calculated, so a member with no remark on a lower product may be only metastable too. Members can also differ in their cell, as each one's coverage shows, and unlike surfaces in their slab's thickness and in how fully they're ended."], "members": [{"member": "Mo(110), with half a layer of O in threefold hollows (2×1)", "note": "0.6 per nm²; Ru bonded to the surface's O at 2.08 Å, with 1 Ru–O bond much stretched; its class is unchecked against measurements; its own record has a doubt", "r²SCAN+rVV10": -2.03, "rev-vdW-DF2": -1.63, "vdW-DF2": -1.37}, {"member": "Ru(0001), with a quarter layer of O in hcp hollows (2×2)", "note": "0.6 per nm²; Ru bonded to the surface's O at 2.01 Å, with 1 Ru–O bond much stretched; its class is unchecked against measurements; its own record has a doubt", "r²SCAN+rVV10": -2.46, "rev-vdW-DF2": -1.93, "vdW-DF2": -1.51}, {"member": "W(110), with half a layer of O in threefold hollows (2×1)", "note": "0.6 per nm²; O bonded to the surface's W at 2.14 Å, with 1 Ru–O bond much stretched; its class is unchecked against measurements; its own record has a doubt", "r²SCAN+rVV10": -2.39, "rev-vdW-DF2": -1.92, "vdW-DF2": -1.32}], "agreement": {"margin": 0.05, "all methods": {"on_each_member's_sign": {"agree": 3, "disagree": 0}, "on_each_pair's_order": {"agree": 1, "disagree": 0, "too_close_to_tell": 2}}, "rev-vdW-DF2 against r²SCAN+rVV10": {"on_each_member's_sign": {"agree": 3, "disagree": 0}, "on_each_pair's_order": {"agree": 2, "disagree": 0, "too_close_to_tell": 1}, "mean_difference": 0.467, "mean_absolute_difference_as_percent_of_the_mean_size": 20.3, "mean_absolute_difference_in_changes_between_members_as_percent_of_their_mean_size": 30.2}, "vdW-DF2 against r²SCAN+rVV10": {"on_each_member's_sign": {"agree": 3, "disagree": 0}, "on_each_pair's_order": {"agree": 2, "disagree": 0, "too_close_to_tell": 1}, "mean_difference": 0.893, "mean_absolute_difference_as_percent_of_the_mean_size": 39.0, "mean_absolute_difference_in_changes_between_members_as_percent_of_their_mean_size": 95.3}}}]}